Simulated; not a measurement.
{"formula": "Ti4TaNi5Sn5", "space_group": "R3m", "property": "orbital make-up of the electronic states", "method": {"name": "r²SCAN, with Löwdin's projections of the states", "program": "our DFT code", "known_error": "In our tests on 61 crystals, our DFT code and VASP agreed within 0.05 eV on a centre and 1 point on a share nine times in ten, but another choice of orbitals often changes a share by 10 to 60% of itself, and typically moves a centre by 0.1 eV, or by 0.3 for an early metal's d and 0.7 for a metal's p."}, "notes": ["Our DFT code projects the states on free atoms' orbitals, made orthogonal by Löwdin's method, and our own script averages over energy, so counts and shares are approximate.", "A shell's centre is the mean energy of the middle 80% of its filled states, over all its element's atoms, and its marks are the means around their 10% and 90% points. Its count includes its share of the bonds, so a formally empty shell has one too.", "Energies are from the Fermi level, and states are counted down to −12 eV, or −17 for Ti 3d, Ta 5d, Sn 5s and Sn 5p. A shell may have gaps between its marks, so its centre is a mean and needn't be a level. Weight in a distant band can pull a mark far out, and the centre too.", "Densities of states are of both spins, and are converged to about 5%, except beside narrow peaks and in dips. Those at the Fermi level are averaged over about 0.1 eV, so beside a steep edge they take in its tail.", "The rest of the states lies in shells that aren't named, such as most elements' outer s, or in no orbital, as between the atoms. Most metals' empty p shells aren't projected on, so their neighbours' counts and shares take in part of that weight.", "These states are calculated without spin–orbit coupling, which would split Sn 5p and Ta 5d."], "structure": {"cell": {"a": 4.182, "c": 51.255}, "sites": [["Ti", "3a", 0, 0, 0], ["Ti", "3a", 0, 0, 0.1986], ["Ti", "3a", 0, 0, 0.3993], ["Ti", "3a", 0, 0, 0.799], ["Ta", "3a", 0, 0, 0.5997], ["Ni", "3a", 0, 0, 0.0492], ["Ni", "3a", 0, 0, 0.2501], ["Ni", "3a", 0, 0, 0.4491], ["Ni", "3a", 0, 0, 0.6492], ["Ni", "3a", 0, 0, 0.8491], ["Sn", "3a", 0, 0, 0.0992], ["Sn", "3a", 0, 0, 0.3005], ["Sn", "3a", 0, 0, 0.4989], ["Sn", "3a", 0, 0, 0.6995], ["Sn", "3a", 0, 0, 0.8986]], "relaxed_in": "r²SCAN", "starting_structure": "a guess, made by putting other elements into another crystal's structure, and relaxing or resizing it with learned potentials"}, "values": {"filled_shells": {"Ti 3d": {"electrons_per_atom": 2.9, "centre_eV": -2.36, "lower_mark_eV": -5.1, "upper_mark_eV": -1.1}, "Ta 5d": {"electrons_per_atom": 4.0, "centre_eV": -3.23, "lower_mark_eV": -6.4, "upper_mark_eV": -1.3}, "Ni 3d": {"electrons_per_atom": 8.8, "centre_eV": -3.06, "lower_mark_eV": -4.1, "upper_mark_eV": -2.0}, "Sn 5s": {"electrons_per_atom": 1.4, "centre_eV": -8.62, "lower_mark_eV": -10.0, "upper_mark_eV": -5.0}, "Sn 5p": {"electrons_per_atom": 3.2, "centre_eV": -3.57, "lower_mark_eV": -5.8, "upper_mark_eV": -1.5}}, "states_at_the_fermi_level_per_eV_per_atom": 0.29, "mean_states_per_eV_per_atom_in_ranges_from_the_fermi_level": {"−1.5 to 0 eV": 0.33, "−0.3 to 0 eV": 0.19, "0 to 0.3 eV": 0.5, "0 to 1.5 eV": 1.26}, "shares_at_the_fermi_level_percent": {"Ti 3d": 41, "Ni 3d": 28, "Ta 5d": 16, "Sn 5p": 12, "the rest": 3}, "states_at_the_fermi_level_per_eV_per_atom_of_its_element": {"Ti 3d": 0.45, "Ta 5d": 0.71, "Ni 3d": 0.25, "Sn 5s": 0.003, "Sn 5p": 0.1}}, "ground_state": {"method": "r²SCAN", "program": "our DFT code", "energy_above_hull_meV_per_atom": 14, "magnetic_order": "none"}, "notes_on_the_results": {"notes": ["Within 1.5 eV of the Fermi level the density of states, per eV and atom and averaged over about 0.1 eV, is highest (2.47) at +0.75 eV. It stays above half of that from +0.48 to +0.93 eV. Unaveraged, it is under 0.002, as in a gap or a very light band, from about −0.79 to −0.44 eV.", "The remaining notes are on the crystal's structure and ground state.", "The ground state's Fermi level lies about 0.4 eV above a gap of about 0.4 eV, with 1 electron between them for every 15 atoms."]}, "run_times": {"this_property": ["Our DFT code, r²SCAN single point with density of states (15 atoms, 10×10×10 k-mesh, 18×18×18 k-mesh for the density of states): 3.9 min on 16 vCPUs (AMD EPYC)."]}}